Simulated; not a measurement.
{"property": "ideal biaxial strength", "host": "SiC", "host_structure": "zinc-blende", "load": "biaxial tension in (1 0 0)", "series": ["Ideal strengths of zinc-blende SiC", "The ideal strength of zinc-blende crystals in biaxial tension in (1 0 0)"], "definition": "The crystal is stretched equally along x and y, in (1 0 0), as in a strained film. It is free along the normal, and its atoms relax. The stress is the mean of xx and yy. The x axis is along [0 1 0]. The ideal strength is the first peak of the true stress against the engineering strain, along a path that keeps the cell's periodicity and the symmetry that the load leaves. It is an upper bound for a crystal with no defects, and real ones usually fail far below it.", "method": "r²SCAN, PBEsol and RPBE each relaxed the crystal and followed its own path, in VASP 6.6.1 (a patched build), in a cell of 2 atoms with 13,824 k-points and Gaussian smearing of 0.1 eV. All values are from plane waves to 600 eV and the PAW datasets Si and C_GW_new. Stresses were corrected for the basis's Pulay stress. An optimiser of ours relaxed whatever the load's symmetry leaves free, until what was left should change the stress by about 1% or 0.02 GPa, though a point, even the peak, can be some 6% high where the crystal is about to give way. The highest point was then nudged, within that symmetry, and relaxed again more tightly. A fall of under 2% or 0.03 GPa isn't counted as a peak. The peak is the highest calculated point, so its strain can be off by half a step, and its stress can be about 2% low. HSE06 is a single point at r²SCAN's peak, on 343 k-points. Its stress is the slope of its energy along that path, with r²SCAN's change to the finer mesh added, so it only estimates its own peak. The runs had no spin, and at the highest stress a start from parallel moments found no lower state. r²SCAN's path was tested near its highest stress, and further back if it was unstable there. The test took the phonons by finite displacements (Phonopy), at the 16 wavevectors of a supercell of 32 atoms with 108 k-points, and long waves in every direction from the elastic constants under that stress. It misses instabilities at other wavevectors, and any that has healed by that strain. Wavevectors are in the conventional cell's reciprocal vectors. Gaps are those on the k-mesh. There is no spin–orbit coupling, zero-point motion or temperature.", "known_errors": "Values of this sort haven't been checked against measurements. In a sample of cases, a finer k-mesh with less smearing moved most peaks by under 1%, but several metals' by up to 7%. Where a curve pauses, the mesh can also decide whether that pause counts as the first peak, and so change the value severalfold. Single points in a second code, our DFT code, on the same structures gave most peak stresses within 2%, and all over 1 GPa within 6%. Where PBEsol's peak was estimated in the same way as HSE06's, as a test, it missed that functional's own by 1% at the median, but by over 10% in a few cases.", "peak_stress_GPa": {"r2SCAN": 55.2, "PBEsol": 50.7, "RPBE": 48.7, "HSE06": 58.4}, "agreement": "The methods span 9.7 GPa, or 18% of their mean size.", "strain_at_the_peak_percent": {"r2SCAN": 28.0, "PBEsol": 26.0, "RPBE": 28.0}, "how_the_path_ends": {"r2SCAN, PBEsol and RPBE": "The stress passes through a smooth peak."}, "earlier_instability": "In r²SCAN no tested phonon or long wave is clearly unstable at a strain of 24.0%, where the stress is 98% of its highest.", "peak_stress_over_modulus_under_this_load_r2SCAN": 0.119, "unstrained_crystal": {"space_group": "F-43m (216)", "conventional_cell_to_which_the_indices_refer": {"r2SCAN": {"a_ang": 4.355}, "PBEsol": {"a_ang": 4.359}, "RPBE": {"a_ang": 4.399}}, "modulus_under_this_load_from_the_elastic_constants_r2SCAN_GPa": 462, "the_same_from_a_parabola_through_the_path's_first_three_points_r2SCAN_GPa": 462, "structure_r2SCAN": {"cell_ang": [[2.177, 2.177, 0.0], [0.0, 2.177, 2.177], [2.177, 0.0, 2.177]], "atoms_ang": ["Si 0.000 0.000 0.000", "C 1.089 1.089 1.089"]}}, "path_r2SCAN": {"columns": ["strain_percent", "stress_GPa", "energy_meV_per_atom", "volume_change_percent", "strain_along_z_percent", "the_Si–C_bond_that_stretches_most_ang", "gap_eV"], "rows": ["0.0 | 0.0 | 0.0 | 0.0 | 0.0 | 1.886 | 1.72", "0.8 | 3.6 | 1.8 | 1.1 | -0.5 | 1.893 | 1.59", "2.0 | 8.64 | 11.4 | 2.7 | -1.3 | 1.903 | 1.39", "4.0 | 16.2 | 43.8 | 5.2 | -2.7 | 1.92 | 1.1", "6.0 | 22.8 | 94.9 | 7.7 | -4.1 | 1.937 | 0.83", "8.0 | 28.6 | 162.4 | 10.1 | -5.6 | 1.955 | 0.6", "10.0 | 33.7 | 244.5 | 12.4 | -7.1 | 1.973 | 0.4", "12.0 | 38.3 | 339.7 | 14.7 | -8.6 | 1.991 | 0.24", "14.0 | 42.4 | 446.4 | 17.0 | -10.0 | 2.01 | 0.11", "16.0 | 45.9 | 563.4 | 19.3 | -11.3 | 2.03 | 0.0", "18.0 | 48.8 | 689.2 | 21.7 | -12.6 | 2.051 | 0.0", "20.0 | 51.0 | 821.7 | 23.5 | -14.2 | 2.07 | 0.0", "22.0 | 52.6 | 959.0 | 24.7 | -16.2 | 2.088 | 0.0", "24.0 | 53.9 | 1099.6 | 26.1 | -18.0 | 2.108 | 0.0", "26.0 | 54.8 | 1241.7 | 27.7 | -19.6 | 2.129 | 0.0", "28.0 | 55.2 | 1384.5 | 28.0 | -21.8 | 2.147 | 0.0", "30.0 | 55.2 | 1525.7 | 28.2 | -24.1 | 2.165 | 0.0", "32.0 | 40.4 | 1647.8 | 7.5 | -38.3 | 2.141 | 0.0"]}, "tests_of_stability_r2SCAN": {"columns": ["strain_percent", "lowest_phonon", "stiffness_of_the_softest_long_wave_GPa"], "rows": ["24.0 | 5.19 THz at q = (0, 1, 0) | 20.1"]}, "path_PBEsol_strain_percent_and_stress_GPa": "0.0 0.03; 0.8 3.36; 2.0 8.05; 4.0 15.0; 6.0 21.2; 8.0 26.6; 10.0 31.4; 12.0 35.7; 14.0 39.5; 16.0 42.7; 18.0 45.2; 20.0 47.0; 22.0 48.5; 24.0 49.8; 26.0 50.7; 28.0 48.8", "path_RPBE_strain_percent_and_stress_GPa": "0.0 0.0; 0.8 3.26; 2.0 7.83; 4.0 14.7; 6.0 20.6; 8.0 25.9; 10.0 30.5; 12.0 34.6; 14.0 38.2; 16.0 41.2; 18.0 43.6; 20.0 45.4; 22.0 46.8; 24.0 47.8; 26.0 48.5; 28.0 48.7; 29.0 47.9; 30.0 43.5", "at_the_highest_stress_r2SCAN": {"space_group": "I-4m2 (119)", "stresses_xx_yy_zz_yz_xz_xy_GPa_tension_positive": [55.2, 55.2, 0.0, 0.0, 0.0, 0.0], "bonds_in_the_cell_with_their_lengths_unstrained_and_here_ang": ["4 Si–C: 1.89 to 2.15"], "structure": {"cell_ang": [[2.787, 2.787, 0.0], [0.0, 2.787, 1.702], [2.787, 0.0, 1.702]], "atoms_ang": ["Si 0.000 0.000 0.000", "C 1.394 1.394 0.851"]}}, "gaps_there_on_HSE06's_mesh_eV": {"HSE06": 0.0, "r2SCAN": 0.0}, "run_times": ["r²SCAN relaxation of the crystal, in VASP (2 atoms): 84 s on 16 vCPUs (Intel Xeon).", "r²SCAN relaxations along the path, in VASP (2 atoms): 849 s on 16 vCPUs (AMD EPYC).", "r²SCAN single point at the peak, and a trial of moments, in VASP (2 atoms): 165 s on 16 vCPUs (AMD EPYC).", "HSE06 single point at the peak, in VASP (2 atoms): 97 s on 32 vCPUs (AMD EPYC).", "r²SCAN single point at the peak, in VASP (2 atoms): 10 s on 16 vCPUs (AMD EPYC).", "r²SCAN phonons and stiffness of the unstrained crystal, in VASP (32 atoms): 985 s on 32 vCPUs (AMD EPYC).", "r²SCAN phonons and stiffness of the strained crystal, in VASP (32 atoms): 1,082 s on 32 vCPUs (AMD EPYC).", "PBEsol relaxation of the crystal, in VASP (2 atoms): 13 s on 16 vCPUs (AMD EPYC).", "PBEsol relaxations along the path, in VASP (2 atoms): 348 s on 16 vCPUs (AMD EPYC).", "RPBE relaxation of the crystal, in VASP (2 atoms): 18 s on 16 vCPUs (AMD EPYC).", "RPBE relaxations along the path, in VASP (2 atoms): 532 s on 16 vCPUs (AMD EPYC)."]}